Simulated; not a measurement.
{"material": "P6/mmm TiB₂(10-11) on P-3m1 MgAl₂C₂(0001)", "family": "metals on semiconductors and insulators", "design": {"substrate": "MgAl2C2", "film": "TiB2", "fit": 1}, "method": "One abrupt interface between two stoichiometric slabs in vacuum, at 0 K, with the film strained to the substrate. Indices are on the axes of each space group's standard setting. Each crystal was relaxed beforehand in r²SCAN+rVV10 in VASP. The learned potential PET-MAD ranked its faces and endings, and with D3 chose the arrangement, and but for magnetic metals and some other magnets set the film's thinning and inner displacements and each slab's far face, which DFT holds as they are. r²SCAN+rVV10 in our DFT code (PAW, 480 eV, dipole correction) relaxed up to 6 Å on each side of the interface, and the same atoms of each slab alone, for up to three pairs of endings. The values are those of the pair with the highest work of separation less the cost of its two cuts, which is the potential's less what the bare slabs gain in DFT. Band edges are those of the unstrained bulk crystals in HSE06, plus any spin–orbit shift from r²SCAN in VASP, lined up by the atoms' potentials in each slab's middle, and followed to the interface along any field there.", "check_against_measurements": {"summary": "The barriers were compared with published measurements on 249 pairs, whatever face was measured and with a pair's two barriers related by its measured gap, and were 0.45 eV off for electrons and 0.53 for holes (root mean square), with the largest misses on wide gaps. Their differences between two substrates under one metal beat predicting none, though for electrons only narrowly without the gaps of over 5 eV, but those between two metals on one substrate didn't: they were 0.44 eV off against 0.38, though 70% of those measured at 0.2 eV or more had the right sign. The works were compared with those of 62 pairs, mostly from liquid drops on ceramics or glass and then raised by 28% (the median by which the solid metals' calculated surface energies exceed their liquids' measured surface tensions), and were 0.76 J/m² too high on average, most of all on nitrides, SiC and diamond, and their differences were worse than predicting none (1.04 against 0.54 J/m²). The dipole is unchecked. Where two metals' barriers were calculated to differ by 0.65 eV or more, the measured difference was typically a third of that, so a ranking of metals is the calculation's, and may not hold in real contacts. The 25 electron barriers that were calculated at 0.6 eV or less, with 1.5 eV or more for holes, were 0.5 eV too low on average. About a fifth of the library was added after this comparison: most of its magnets, ordered alloys and semimetals, every crystal of over 24 atoms, and those with Pr, Nd or a noble gas. Eleven electron barriers with those metals, seven of them Cr's, were then 0.77 eV off, or 0.43 without Cr on BN, which was 2.2 eV too low. Three more were stopped unfinished.", "properties": {"electron barrier": {"bar": "missed, with an error in a change of substrate of 0.63 eV, against a bar of 0.40 and 1.31 for predicting no change", "least_change_taken_as_resolved": "0.65 eV"}, "hole barrier": {"bar": "missed, with an error in a change of substrate of 0.80 eV, against a bar of 0.40 and 1.71 for predicting no change", "least_change_taken_as_resolved": "0.8 eV"}}, "failed": {"a barrier's change between two metals on one substrate": "an error of 0.44 eV, against a bar of 0.40 and 0.38 for predicting no change", "work of separation": "an error in a change of 1.04 J/m², against a bar of 0.45 and 0.54 for predicting no change"}}, "known_limit": "Against measurements of liquid metals on crystals with a gap, this method's works of separation did worse than predicting no change. They are those of ideal, clean faces, and can be many times the measured ones, above all on diamond, SiC and nitrides.", "warnings": ["Nothing tests how far the two crystals would react in time, or whether this interface could be grown. Other faces, endings or oxygen contents can give very different values."], "caution": "Some of these results are doubtful; see the notes after them.", "substrate": {"formula": "MgAl2C2", "space_group": "P-3m1", "lattice_lengths_A": [3.366, 3.366, 5.76], "face": "(0001)", "cells_in_the_ending": 1, "outer_planes_before_relaxing": "Al, C at 0.5 Å, Mg at 2.0 Å", "on_the_relaxed_bare_face": "each element's outermost atom lies at a depth of 0.0 Å for Al, 0.4 Å for C and 2.0 Å for Mg", "hse06_gap_eV": 2.53, "r2scan_rvv10_gap_without_spin_orbit_coupling_eV": 2.13, "spin_orbit_coupling_included": false, "bare_ionisation_energy_eV": 4.27, "bare_electron_affinity_eV": 1.75}, "film": {"formula": "TiB2", "space_group": "P6/mmm", "lattice_lengths_A": [3.026, 3.026, 3.219], "face": "(10-11)", "cells_in_the_ending": 1, "outer_planes_before_relaxing": "B, Ti at 0.3 Å, B at 0.7 Å, B at 2.0 Å", "on_the_relaxed_bare_face": "each element's outermost atom lies at a depth of 0.0 Å for B and 0.3 Å for Ti", "note": "The lattice lengths are the unstrained crystal's, and the bare levels the strained film's.", "bare_work_function_eV": 4.64}, "fit": "4 cells of TiB₂(10-11) on 5 of MgAl₂C₂(0001), with [1-210] along [1-100], in 49.1 Å² and 172 atoms; the film is strained by +1.4% and −3.7% in the plane and +0.4% along its normal", "values": {"electron_barrier_eV": 1.79, "hole_barrier_eV": 0.74, "work_of_separation_J_per_m2": 2.28, "shortest_distance_across_A": 1.6, "interface_dipole_eV": 1.1}, "standard_errors": {}, "definitions": {"electron_barrier_eV": "The substrate's conduction edge less the Fermi level.", "hole_barrier_eV": "The Fermi level less the substrate's valence edge.", "work_of_separation_J_per_m2": "The energy to part the interface into two relaxed slabs, with the film still strained.", "shortest_distance_across_A": "The shortest distance between an atom of the substrate and one of the film.", "interface_dipole_eV": "How far joining raises the film's levels against the substrate's, from where a common vacuum level puts them."}, "search": ["the learned potential PET-MAD, with D3's dispersion, relaxed 32 placings, and has a work of separation of 2.52 J/m² for this one", "MgAl₂C₂ ends, before relaxing and in one cell of its face, in Al, C at 0.5 Å, Mg at 2.0 Å", "TiB₂ ends, before relaxing and in one cell of its face, in B, Ti at 0.3 Å, B at 0.7 Å, B at 2.0 Å"], "other_endings": [], "bonding": "shortest distance across 1.60 Å (B–C, the film's atom first); contacts within 1.17 times their covalent radii and 0.7 Å of both atoms' shortest: B–C 2.0 per nm² at 1.60 Å, B–Al 6.1 per nm² at 2.19–2.30 Å, Ti–Al 10.2 per nm² at 2.63–2.99 Å", "structure": {"cell_A": [[0.0, 5.83, 0.0], [-8.416, -2.915, 0.0], [0.0, 0.0, 48.0]], "symbols": "Al C Mg C Al Al C Mg C Al Al C Mg C Al Al C Mg C Al Al C Mg C Al Al C Mg C Al Al C Mg C Al Al C Mg C Al Al C Mg C Al Al C Mg C Al Al C Mg C Al Al C Mg C Al Al C Mg C Al Al C Mg C Al Al C Mg C Al Al C Mg C Al Al C Mg C Al Al C Mg C Al Al C Mg C Al Al C Mg C Al B Ti B B Ti B B Ti B B Ti B B Ti B B Ti B B Ti B B Ti B B Ti B B Ti B B Ti B B Ti B B Ti B B Ti B B Ti B B Ti B B Ti B B Ti B B Ti B B Ti B B Ti B B Ti B B Ti B B Ti B", "substrate_atoms": 100, "positions_from_the_learned_potential_A": [[-5.05, 0.98, 6.86], [-6.73, 1.95, 7.29], [-6.73, 0.0, 8.88], [-5.05, 0.97, 10.43], [-6.73, 1.94, 10.89], [-5.05, 0.97, 12.63], [-6.73, 1.94, 13.09], [-6.73, -0.0, 14.64], [-5.05, 0.97, 16.2], [-6.73, 1.94, 16.66], [-5.05, 0.97, 18.39], [-6.73, 1.94, 18.85], [-6.73, -0.0, 20.4], [-5.05, 0.97, 21.96], [-6.73, 1.94, 22.42], [-5.06, 0.97, 24.16], [-6.73, 1.96, 24.59], [-6.68, -0.03, 26.29], [-5.07, 0.99, 27.67], [-6.88, 1.98, 28.28], [-1.68, 0.98, 6.86], [-3.37, 1.95, 7.29], [-3.37, 0.0, 8.88], [-1.68, 0.97, 10.43], [-3.37, 1.94, 10.89], [-1.68, 0.97, 12.63], [-3.37, 1.94, 13.09], [-3.37, -0.0, 14.64], [-1.68, 0.97, 16.2], [-3.37, 1.94, 16.66], [-1.68, 0.97, 18.39], [-3.37, 1.94, 18.85], [-3.37, -0.0, 20.4], [-1.68, 0.97, 21.96], [-3.37, 1.94, 22.42], [-1.68, 0.96, 24.12], [-3.36, 1.94, 24.62], [-3.36, 0.21, 26.15], [-1.68, 0.94, 27.61], [-3.36, 1.72, 28.43], [-3.37, 3.89, 6.86], [-5.05, -0.97, 7.29], [-5.05, 2.92, 8.88], [-3.37, 3.89, 10.43], [-5.05, -0.97, 10.89], [-3.37, 3.89, 12.63], [-5.05, -0.97, 13.09], [-5.05, 2.92, 14.64], [-3.37, 3.89, 16.2], [-5.05, -0.97, 16.66], [-3.37, 3.89, 18.39], [-5.05, -0.97, 18.85], [-5.05, 2.92, 20.4], [-3.37, 3.89, 21.96], [-5.05, -0.97, 22.42], [-3.37, 3.88, 24.21], [-5.05, -0.97, 24.65], [-5.24, 2.86, 26.24], [-3.19, 3.82, 29.04], [-5.06, -0.83, 28.57], [-6.73, -1.94, 6.86], [-0.0, 1.95, 7.29], [-8.41, -2.91, 8.88], [-6.73, -1.94, 10.43], [-0.0, 1.94, 10.89], [-6.73, -1.94, 12.63], [0.0, 1.94, 13.09], [0.0, 0.0, 14.64], [-6.73, -1.94, 16.2], [0.0, 1.94, 16.66], [-6.73, -1.94, 18.39], [0.0, 1.94, 18.85], [0.0, 0.0, 20.4], [-6.73, -1.94, 21.96], [0.0, 1.94, 22.42], [-6.74, -1.93, 24.16], [-0.0, 1.93, 24.57], [-0.1, 5.78, 26.15], [-6.64, -1.91, 27.89], [-0.01, 1.99, 28.34], [-0.0, 3.89, 6.86], [-1.68, 4.86, 7.29], [-1.68, 2.92, 8.88], [-8.41, 0.97, 10.43], [-1.68, 4.86, 10.89], [0.0, 3.89, 12.63], [-1.68, 4.86, 13.09], [-1.68, 2.92, 14.64], [0.0, 3.89, 16.2], [-1.68, 4.86, 16.66], [0.0, 3.89, 18.39], [-1.68, 4.86, 18.85], [-1.68, 2.92, 20.4], [0.0, 3.89, 21.96], [-1.68, 4.86, 22.42], [-8.4, 0.97, 24.17], [-1.69, 4.85, 24.59], [-1.49, 2.79, 26.14], [-0.01, 3.85, 27.48], [-1.43, 4.88, 28.38], [-4.8, 0.89, 41.14], [-6.5, 2.35, 40.82], [-4.16, 2.35, 40.64], [-3.07, 2.35, 39.18], [-4.89, 0.89, 38.82], [-2.5, 0.89, 38.5], [-5.61, 2.35, 37.13], [-3.22, 2.35, 36.81], [-5.04, 0.89, 36.46], [-3.93, 0.89, 35.11], [-5.75, 2.35, 34.76], [-3.37, 2.35, 34.44], [-6.46, 0.89, 33.07], [-4.09, 0.9, 32.75], [-5.9, 2.36, 32.38], [-4.82, 2.35, 30.98], [-6.64, 0.88, 30.79], [-4.14, 0.92, 30.43], [-4.8, 3.81, 41.14], [-6.5, -0.56, 40.82], [-4.16, -0.56, 40.64], [-3.07, -0.56, 39.18], [-4.89, 3.81, 38.82], [-2.5, 3.81, 38.5], [-5.61, -0.56, 37.13], [-3.22, -0.56, 36.81], [-5.04, 3.81, 36.46], [-3.93, 3.81, 35.11], [-5.75, -0.57, 34.76], [-3.37, -0.57, 34.44], [-6.47, -2.02, 33.05], [-4.08, 3.82, 32.72], [-5.9, -0.58, 32.38], [-4.82, -0.54, 30.94], [-6.68, -2.03, 30.58], [-4.21, 3.81, 30.3], [-0.6, 2.35, 41.14], [-2.29, 3.81, 40.82], [-8.37, 0.9, 40.64], [-7.28, 0.89, 39.18], [-0.68, 2.35, 38.82], [-6.71, -0.56, 38.5], [-1.4, 3.81, 37.13], [-7.43, 0.89, 36.81], [-0.84, 2.35, 36.46], [-8.14, -0.56, 35.11], [-1.55, 3.81, 34.78], [-7.57, 0.89, 34.44], [-2.26, 2.35, 33.09], [-8.29, -0.57, 32.75], [-1.69, 3.81, 32.42], [-0.58, 3.8, 31.04], [-2.4, 2.39, 30.78], [-0.02, 2.35, 30.47], [-0.6, 5.27, 41.14], [-2.29, 0.89, 40.82], [-8.37, -2.02, 40.64], [-7.28, -2.02, 39.18], [-0.68, 5.27, 38.82], [-6.71, 2.35, 38.5], [-1.4, 0.89, 37.13], [-7.43, -2.02, 36.81], [-0.84, 5.27, 36.46], [-8.14, 2.35, 35.11], [-1.55, 0.89, 34.78], [-7.57, -2.02, 34.44], [-2.26, -0.56, 33.09], [-8.29, 2.35, 32.75], [-1.68, 0.89, 32.42], [-0.59, 0.88, 31.01], [-2.44, -0.56, 30.78], [-0.04, 5.24, 30.36]], "relaxed_positions_A": [[-5.05, 0.98, 6.86], [-6.73, 1.95, 7.29], [-6.73, 0.0, 8.88], [-5.05, 0.97, 10.43], [-6.73, 1.94, 10.89], [-5.05, 0.97, 12.63], [-6.73, 1.94, 13.09], [-6.73, 0.0, 14.64], [-5.05, 0.97, 16.2], [-6.73, 1.94, 16.66], [-5.05, 0.97, 18.39], [-6.73, 1.94, 18.85], [-6.73, 0.0, 20.4], [-5.05, 0.97, 21.96], [-6.73, 1.94, 22.42], [-5.06, 0.97, 24.16], [-6.73, 1.96, 24.59], [-6.69, -0.03, 26.28], [-5.09, 0.99, 27.69], [-6.87, 1.98, 28.28], [-1.68, 0.98, 6.86], [-3.37, 1.95, 7.29], [-3.37, 0.0, 8.88], [-1.68, 0.97, 10.43], [-3.37, 1.94, 10.89], [-1.68, 0.97, 12.63], [-3.37, 1.94, 13.09], [-3.37, 0.0, 14.64], [-1.68, 0.97, 16.2], [-3.37, 1.94, 16.66], [-1.68, 0.97, 18.39], [-3.37, 1.94, 18.85], [-3.37, 0.0, 20.4], [-1.68, 0.97, 21.96], [-3.37, 1.94, 22.42], [-1.68, 0.96, 24.12], [-3.36, 1.94, 24.63], [-3.35, 0.21, 26.15], [-1.68, 0.94, 27.63], [-3.37, 1.71, 28.45], [-3.37, 3.89, 6.86], [-5.05, -0.97, 7.29], [-5.05, 2.92, 8.88], [-3.37, 3.89, 10.43], [-5.05, -0.97, 10.89], [-3.37, 3.89, 12.63], [-5.05, -0.97, 13.09], [-5.05, 2.92, 14.64], [-3.37, 3.89, 16.2], [-5.05, -0.97, 16.66], [-3.37, 3.89, 18.39], [-5.05, -0.97, 18.85], [-5.05, 2.92, 20.4], [-3.37, 3.89, 21.96], [-5.05, -0.97, 22.42], [-3.37, 3.89, 24.2], [-5.05, -0.97, 24.66], [-5.25, 2.85, 26.22], [-3.17, 3.8, 29.1], [-5.1, -0.84, 28.57], [-6.73, -1.94, 6.86], [-0.0, 1.95, 7.29], [-8.41, -2.91, 8.88], [-6.73, -1.94, 10.43], [-0.0, 1.94, 10.89], [-6.73, -1.94, 12.63], [0.0, 1.94, 13.09], [0.0, 0.0, 14.64], [-6.73, -1.94, 16.2], [0.0, 1.94, 16.66], [-6.73, -1.94, 18.39], [0.0, 1.94, 18.85], [0.0, 0.0, 20.4], [-6.73, -1.94, 21.96], [0.0, 1.94, 22.42], [-6.74, -1.94, 24.15], [-0.0, 1.93, 24.57], [-0.11, 5.77, 26.16], [-6.65, -1.92, 27.86], [0.0, 2.0, 28.34], [-0.0, 3.89, 6.86], [-1.68, 4.86, 7.29], [-1.68, 2.92, 8.88], [-8.41, 0.97, 10.43], [-1.68, 4.86, 10.89], [0.0, 3.89, 12.63], [-1.68, 4.86, 13.09], [-1.68, 2.92, 14.64], [0.0, 3.89, 16.2], [-1.68, 4.86, 16.66], [0.0, 3.89, 18.39], [-1.68, 4.86, 18.85], [-1.68, 2.92, 20.4], [0.0, 3.89, 21.96], [-1.68, 4.86, 22.42], [-8.4, 0.97, 24.16], [-1.69, 4.86, 24.6], [-1.48, 2.79, 26.14], [-0.01, 3.86, 27.48], [-1.43, 4.87, 28.4], [-4.78, 0.9, 41.19], [-6.47, 2.36, 40.87], [-4.13, 2.36, 40.69], [-3.05, 2.36, 39.23], [-4.86, 0.9, 38.87], [-2.48, 0.9, 38.55], [-5.59, 2.36, 37.18], [-3.2, 2.36, 36.86], [-5.02, 0.9, 36.51], [-3.91, 0.9, 35.16], [-5.74, 2.36, 34.81], [-3.35, 2.36, 34.48], [-6.45, 0.9, 33.11], [-4.08, 0.91, 32.79], [-5.9, 2.36, 32.41], [-4.81, 2.36, 31.03], [-6.64, 0.88, 30.83], [-4.14, 0.93, 30.47], [-4.78, 3.81, 41.19], [-6.47, -0.56, 40.87], [-4.13, -0.56, 40.69], [-3.05, -0.56, 39.23], [-4.86, 3.82, 38.87], [-2.48, 3.82, 38.55], [-5.59, -0.56, 37.18], [-3.2, -0.56, 36.86], [-5.02, 3.81, 36.51], [-3.91, 3.81, 35.16], [-5.74, -0.56, 34.8], [-3.35, -0.56, 34.48], [-6.47, -2.02, 33.1], [-4.07, 3.82, 32.74], [-5.89, -0.57, 32.4], [-4.82, -0.54, 30.97], [-6.68, -2.03, 30.64], [-4.2, 3.81, 30.33], [-0.57, 2.36, 41.19], [-2.26, 3.82, 40.87], [-8.34, 0.9, 40.69], [-7.26, 0.9, 39.23], [-0.66, 2.36, 38.87], [-6.69, -0.56, 38.55], [-1.38, 3.82, 37.18], [-7.41, 0.9, 36.86], [-0.81, 2.36, 36.51], [-8.12, -0.56, 35.16], [-1.53, 3.82, 34.82], [-7.55, 0.9, 34.48], [-2.25, 2.36, 33.12], [-8.28, -0.57, 32.8], [-1.68, 3.82, 32.44], [-0.56, 3.81, 31.08], [-2.39, 2.38, 30.8], [-0.0, 2.36, 30.5], [-0.57, 5.27, 41.19], [-2.26, 0.9, 40.87], [-8.34, -2.01, 40.69], [-7.26, -2.01, 39.23], [-0.66, 5.27, 38.87], [-6.69, 2.36, 38.55], [-1.38, 0.9, 37.18], [-7.41, -2.02, 36.86], [-0.81, 5.27, 36.51], [-8.12, 2.36, 35.16], [-1.53, 0.9, 34.82], [-7.55, -2.02, 34.48], [-2.25, -0.56, 33.12], [-8.28, 2.36, 32.78], [-1.67, 0.9, 32.45], [-0.58, 0.88, 31.05], [-2.43, -0.55, 30.8], [-0.04, 5.24, 30.39]], "largest_force_eV_per_A": 0.021}, "notes_on_the_results": {"warnings": ["The joined cell has rearranged, moving an atom of C in MgAl₂C₂ by 1.4 Å, and another search could end elsewhere."]}, "run_times": ["structure search with the learned potential PET-MAD and D3 (172 atoms): 258 s on 16 vCPUs (AMD EPYC).", "r²SCAN+rVV10 potentials and edges of a bulk crystal in our DFT code (5 atoms): 4 s on 16 vCPUs (AMD EPYC).", "HSE06 band edges of a bulk crystal in our DFT code (5 atoms): 6 s on 16 vCPUs (AMD EPYC).", "r²SCAN+rVV10 relaxation of a slab in our DFT code, 3 runs (72 to 172 atoms): 42 to 175 s each on 16 vCPUs (AMD EPYC).", "r²SCAN+rVV10 single point of a slab in our DFT code, 3 runs (72 to 172 atoms): 32 to 148 s each on 16 vCPUs (AMD EPYC)."]}